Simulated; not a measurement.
{"material": "amorphous Si₈₄Ta₁₆ oxide", "family": "silicate, aluminate and oxynitride glasses", "design": {"Al": 0, "Mg": 0, "Sr": 0, "La": 0, "Y": 0, "Sc": 0, "Ta": 16, "Ti": 0, "nitrogen": 0}, "nominal_atomic_percent": {"Si": 27.27, "Ta": 5.2, "O": 67.53}, "method": "One small cell of this glass, which a learned potential quenched from the melt. r²SCAN in the DFT code relaxed the atoms without spin, in a cell whose volume the potential had set, and HSE06 was run on the result. A gap lies between a cell's highest filled and lowest empty levels at Γ, so tail and defect states count. The formation energy is from the elements' crystals and O₂ and N₂ molecules, with no correction. The quench is many orders of magnitude faster than any real melt's, and the glass has no hydrogen or pores, so a deposited film may be denser or lighter. This composition may crystallise or unmix when it is really melted.", "check_against_measurements": "None of these values has been checked against measurements.", "atoms_in_the_cell": {"O": 54, "Si": 22, "Ta": 4}, "shows_crystalline_order": false, "formation_energy_ev_per_atom": -2.878, "r2scan_gap_ev": 4.54, "hse06_gap_ev": 5.694, "relaxation": {"converged": true, "steps": 8, "energy_change_ev": -0.212, "largest_force_left_ev_per_angstrom": 0.039}, "structure_from_the_learned_potential": {"cubic_cell_side_angstrom": 10.783, "positions_angstrom": {"O": [[5.225, 9.551, 2.588], [5.589, 8.12, 0.353], [10.572, 2.514, 9.984], [9.977, 1.571, 6.714], [9.716, 7.017, 9.485], [7.922, 7.016, 0.54], [6.715, 8.083, 7.033], [10.454, 6.247, 1.126], [8.337, 2.457, 0.677], [8.302, 2.208, 8.762], [6.709, 1.795, 5.168], [5.265, 0.353, 6.683], [8.924, 4.544, 9.851], [9.634, 10.435, 3.068], [7.247, 0.176, 2.236], [9.95, 0.19, 8.957], [0.834, 2.842, 4.739], [7.856, 0.213, 7.066], [8.356, 6.684, 5.183], [2.922, 0.628, 5.402], [4.138, 7.522, 8.264], [7.41, 4.204, 5.403], [8.606, 2.44, 3.519], [3.743, 3.105, 6.006], [5.828, 5.538, 1.228], [5.974, 6.354, 3.807], [6.285, 6.175, 9.518], [8.347, 5.64, 7.56], [1.4, 5.287, 5.756], [1.647, 6.789, 2.953], [9.814, 4.446, 5.783], [2.867, 9.205, 6.76], [1.847, 1.665, 7.458], [3.879, 10.205, 0.391], [10.064, 7.724, 3.23], [0.134, 5.088, 8.155], [6.268, 3.638, 3.167], [3.386, 8.029, 1.702], [10.756, 4.99, 3.454], [2.797, 4.819, 7.892], [5.218, 5.254, 6.861], [1.13, 9.322, 2.255], [2.325, 9.038, 9.344], [2.785, 8.898, 4.189], [4.628, 2.932, 8.228], [6.736, 10.096, 4.761], [1.593, 7.142, 7.662], [7.996, 5.671, 2.803], [10.184, 0.628, 0.858], [7.562, 8.387, 3.125], [1.582, 0.54, 10.279], [0.762, 10.271, 5.441], [9.791, 8.772, 0.84], [3.75, 0.439, 8.821]], "Si": [[9.478, 7.272, 0.291], [8.461, 5.267, 5.972], [0.034, 0.907, 10.176], [0.352, 4.397, 4.89], [9.492, 5.585, 8.75], [7.55, 6.925, 3.803], [6.685, 9.75, 3.207], [6.39, 6.718, 0.237], [6.686, 0.379, 5.951], [4.116, 4.119, 7.219], [1.47, 5.562, 7.368], [8.988, 1.01, 7.891], [2.369, 9.86, 5.393], [10.295, 9.135, 2.367], [4.558, 9.008, 1.226], [8.99, 2.957, 10.052], [7.273, 3.012, 4.318], [2.886, 10.458, 9.922], [6.405, 5.187, 2.702], [2.715, 8.225, 8.017], [2.247, 8.269, 2.793], [0.101, 6.395, 2.685]], "Ta": [[5.807, 6.805, 7.804], [8.809, 1.174, 2.091], [3.838, 1.47, 7.207], [0.876, 1.359, 5.92]]}}, "structure_relaxed_by_dft": {"cubic_cell_side_angstrom": 10.783, "positions_angstrom": {"O": [[5.207, 9.598, 2.623], [5.617, 8.159, 0.406], [10.551, 2.538, 9.981], [9.997, 1.56, 6.668], [9.708, 6.99, 9.49], [7.969, 7.099, 0.614], [6.503, 7.918, 6.828], [10.495, 6.237, 1.114], [8.316, 2.422, 0.641], [8.312, 2.213, 8.708], [6.745, 1.846, 5.192], [5.314, 0.366, 6.702], [8.871, 4.543, 9.848], [9.63, 10.433, 3.022], [7.243, 0.16, 2.182], [9.993, 0.219, 8.934], [0.884, 2.871, 4.738], [7.893, 0.192, 7.051], [8.386, 6.7, 5.172], [2.917, 0.606, 5.447], [4.048, 7.549, 8.308], [7.409, 4.255, 5.365], [8.619, 2.44, 3.503], [3.665, 3.042, 6.034], [5.901, 5.559, 1.193], [5.999, 6.334, 3.774], [6.4, 6.331, 9.496], [8.377, 5.639, 7.534], [1.403, 5.31, 5.788], [1.669, 6.776, 2.972], [9.833, 4.43, 5.765], [2.728, 9.225, 6.819], [1.807, 1.655, 7.474], [3.865, 10.207, 0.417], [10.099, 7.731, 3.192], [0.113, 5.033, 8.168], [6.305, 3.639, 3.123], [3.416, 8.02, 1.747], [10.778, 4.995, 3.451], [2.778, 4.797, 7.919], [5.156, 5.187, 6.861], [1.177, 9.329, 2.32], [2.235, 9.041, 9.418], [2.824, 8.849, 4.248], [4.57, 2.876, 8.251], [6.76, 10.136, 4.746], [1.519, 7.122, 7.725], [8.043, 5.671, 2.801], [10.166, 0.631, 0.835], [7.535, 8.383, 3.125], [1.587, 0.592, 10.325], [0.759, 10.305, 5.35], [9.89, 8.771, 0.813], [3.698, 0.359, 8.803]], "Si": [[9.525, 7.275, 0.296], [8.494, 5.282, 5.953], [0.039, 0.943, 10.176], [0.39, 4.413, 4.895], [9.48, 5.567, 8.748], [7.567, 6.915, 3.798], [6.694, 9.76, 3.199], [6.453, 6.777, 0.249], [6.721, 0.415, 5.946], [4.059, 4.057, 7.227], [1.449, 5.544, 7.407], [9.023, 1.012, 7.864], [2.34, 9.851, 5.399], [10.343, 9.147, 2.349], [4.561, 9.022, 1.259], [8.968, 2.949, 10.021], [7.293, 3.046, 4.299], [2.849, 10.449, 9.966], [6.457, 5.188, 2.666], [2.612, 8.238, 8.077], [2.28, 8.255, 2.839], [0.128, 6.392, 2.676]], "Ta": [[5.664, 6.762, 7.806], [8.795, 1.174, 2.07], [3.835, 1.408, 7.227], [0.915, 1.378, 5.905]]}}, "run_times": ["a learned potential's quench at 7 K/ps in LAMMPS, 4 melts to a run, 4 runs (397 to 401 atoms): 3,185 to 3,726 s each on 4 vCPUs (AMD EPYC).", "a learned potential's quench of 6 small cells in LAMMPS (80 atoms): 226 s on 4 vCPUs (AMD EPYC).", "r²SCAN relaxation, 6 runs (80 atoms): 30 to 103 s each on 16 vCPUs (Intel Xeon).", "r²SCAN single point, 6 runs (80 atoms): 4 to 10 s each on 16 vCPUs (AMD EPYC, Intel Xeon).", "HSE06 single point, 6 runs (80 atoms): 16 to 52 s each on 16 vCPUs (AMD EPYC, Intel Xeon)."]}